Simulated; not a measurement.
{"property": "ideal tensile strength", "host": "Mo3Al", "host_structure": "Cr3Si-type", "load": "tension along [1 1 1]", "series": ["Ideal strengths of Cr3Si-type Mo3Al", "The ideal strength of Cr3Si-type crystals in tension along [1 1 1]"], "definition": "The crystal is stretched along [1 1 1], which is z, with its atoms and the other five stresses relaxed. The x axis is along [1 -1 0]. The ideal strength is the first peak of the true stress against the engineering strain, along a path that keeps the cell's periodicity and the symmetry that the load leaves. It is an upper bound for a crystal with no defects, and real ones usually fail far below it.", "method": "r²SCAN, PBEsol and RPBE each relaxed the crystal and followed its own path, in VASP 6.6.1 (a patched build), in a cell of 8 atoms with 686 k-points and Methfessel–Paxton smearing of 0.2 eV. All values are from plane waves to 600 eV and the PAW datasets Mo_sv_GW and Al. Stresses were corrected for the basis's Pulay stress. An optimiser of ours relaxed whatever the load's symmetry leaves free, until what was left should change the stress by about 1% or 0.02 GPa, though a point, even the peak, can be some 6% high where the crystal is about to give way. The highest point was then nudged, within that symmetry, and relaxed again more tightly. A fall of under 2% or 0.12 GPa isn't counted as a peak. The peak is the highest calculated point, so its strain can be off by half a step, and its stress can be about 2% low. The runs had no spin, and at the highest stress a start from parallel moments found no lower state. r²SCAN's path was tested near its highest stress, and further back if it was unstable there. The test took the phonons by finite displacements (Phonopy), at the 4 wavevectors of a supercell of 32 atoms with 108 k-points, and long waves in every direction from the elastic constants under that stress. It misses instabilities at other wavevectors, and any that has healed by that strain. Wavevectors are in the conventional cell's reciprocal vectors. There is no spin–orbit coupling, zero-point motion or temperature.", "known_errors": "On the cases calculated so far, the main method missed its check against published measurements, most of them taken from abstracts or at second hand: the limit in tension should be at least the strength of the best whiskers, nanowires and sheets, and was 2.4 times that at the median of 31 axes. But it was over 10% below in 5, mostly fcc metals along [1 1 0], whose measurements are themselves doubtful. Over all, the order was right in 84% of the pairs whose measurements differ by over 30%. In a sample of cases, a finer k-mesh with less smearing moved most peaks by under 1%, but several metals' by up to 7%. Where a curve pauses, the mesh can also decide whether that pause counts as the first peak, and so change the value severalfold. Single points in a second code, our DFT code, on the same structures gave most peak stresses within 2%, and all over 1 GPa within 6%. A metal's first slope is less certain than its peak. ", "peak_stress_GPa": {"r2SCAN": 34.0, "PBEsol": 33.8, "RPBE": 30.2}, "agreement": "The methods span 3.8 GPa, or 12% of their mean size.", "strain_at_the_peak_percent": {"r2SCAN": 22.5, "PBEsol": 21.3, "RPBE": 21.3}, "how_the_path_ends": {"r2SCAN, PBEsol and RPBE": "The stress passes through a smooth peak."}, "earlier_instability": "In r²SCAN no tested phonon or long wave is clearly unstable at a strain of 20.0%, where the stress is 99% of its highest.", "peak_stress_over_modulus_under_this_load_r2SCAN": 0.117, "unstrained_crystal": {"space_group": "Pm-3n (223)", "conventional_cell_to_which_the_indices_refer": {"r2SCAN": {"a_ang": 4.946}, "PBEsol": {"a_ang": 4.921}, "RPBE": {"a_ang": 4.991}}, "modulus_under_this_load_from_the_elastic_constants_r2SCAN_GPa": 289, "the_same_from_a_parabola_through_the_path's_first_three_points_r2SCAN_GPa": 290, "structure_r2SCAN": {"cell_ang": [[3.497, 2.019, 2.855], [-3.497, 2.019, 2.855], [0.0, -4.038, 2.855]], "atoms_ang": ["Mo 0.874 -1.514 2.141", "Mo 2.623 -0.505 3.569", "Mo 0.874 1.514 2.141", "Mo -0.874 2.524 3.569", "Mo -1.749 0.000 2.141", "Mo -1.749 -2.019 3.569", "Al 0.000 0.000 0.000", "Al 0.000 0.000 4.283"]}}, "path_r2SCAN": {"columns": ["strain_percent", "stress_GPa", "energy_meV_per_atom", "volume_change_percent", "strain_along_x_percent", "strain_along_y_percent", "the_Mo–Al_bond_that_stretches_most_ang"], "rows": ["0.0 | 0.0 | 0.0 | 0.0 | 0.0 | 0.0 | 2.765", "1.0 | 2.85 | 1.3 | 0.4 | -0.3 | -0.3 | 2.777", "2.5 | 6.92 | 8.2 | 1.1 | -0.7 | -0.7 | 2.795", "5.0 | 13.2 | 31.4 | 2.2 | -1.3 | -1.3 | 2.827", "7.5 | 18.7 | 67.7 | 3.4 | -1.9 | -1.9 | 2.861", "10.0 | 23.3 | 115.1 | 4.5 | -2.5 | -2.5 | 2.895", "12.5 | 27.2 | 171.6 | 5.7 | -3.1 | -3.1 | 2.93", "15.0 | 30.3 | 235.1 | 6.9 | -3.6 | -3.6 | 2.966", "17.5 | 32.5 | 303.6 | 8.0 | -4.1 | -4.1 | 3.003", "20.0 | 33.8 | 375.2 | 9.1 | -4.7 | -4.7 | 3.039", "22.5 | 34.0 | 447.5 | 10.0 | -5.2 | -5.2 | 3.076", "25.0 | 32.9 | 518.0 | 10.8 | -5.8 | -5.8 | 3.112"]}, "tests_of_stability_r2SCAN": {"columns": ["strain_percent", "lowest_phonon", "stiffness_of_the_softest_long_wave_GPa"], "rows": ["20.0 | 0.98 THz at q = (0, 0.5, 0.5) | 21.9"]}, "path_PBEsol_strain_percent_and_stress_GPa": "0.0 0.0; 1.0 2.85; 2.5 6.91; 5.0 13.2; 7.5 18.6; 10.0 23.3; 12.5 27.2; 15.0 30.2; 17.5 32.4; 20.0 33.7; 21.3 33.8; 22.5 33.7; 25.0 32.5", "path_RPBE_strain_percent_and_stress_GPa": "0.0 0.0; 1.0 2.58; 2.5 6.26; 5.0 11.9; 7.5 16.8; 10.0 21.0; 12.5 24.4; 15.0 27.1; 17.5 29.0; 20.0 30.1; 21.3 30.2; 22.5 30.1; 23.8 29.6; 25.0 28.9", "at_the_highest_stress_r2SCAN": {"space_group": "R-3c (167)", "stresses_xx_yy_zz_yz_xz_xy_GPa_tension_positive": [-0.01, -0.01, 34.0, 0.0, 0.0, 0.0], "bonds_in_the_cell_with_their_lengths_unstrained_and_here_ang": ["12 Mo–Al: 2.76 to 3.08", "6 Mo–Mo: 2.47 to 2.59", "12 Mo–Al: 2.76 to 2.71"], "new_neighbours_ang": ["6 Mo–Mo: 2.78"], "structure": {"cell_ang": [[3.314, 1.913, 3.498], [-3.314, 1.913, 3.498], [0.0, -3.826, 3.498]], "atoms_ang": ["Mo 0.803 -1.390 2.623", "Mo 2.511 -0.523 4.372", "Mo 0.803 1.390 2.623", "Mo -0.803 2.436 4.372", "Mo -1.605 0.000 2.623", "Mo -1.708 -1.913 4.372", "Al 0.000 0.000 0.000", "Al 0.000 0.000 5.247"]}}, "run_times": ["r²SCAN relaxation of the crystal, in VASP (8 atoms): 338 s on 32 vCPUs (Intel Xeon).", "r²SCAN relaxations along the path, in VASP (8 atoms): 1,237 s on 32 vCPUs (Intel Xeon).", "r²SCAN single point at the peak, and a trial of moments, in VASP (8 atoms): 265 s on 32 vCPUs (AMD EPYC).", "r²SCAN phonons and stiffness of the unstrained crystal, in VASP (32 atoms): 2,117 s on 32 vCPUs (Intel Xeon).", "r²SCAN phonons and stiffness of the strained crystal, in VASP (32 atoms): 8,932 s on 32 vCPUs (AMD EPYC).", "PBEsol relaxation of the crystal, in VASP (8 atoms): 53 s on 32 vCPUs (AMD EPYC).", "PBEsol relaxations along the path, in VASP (8 atoms): 762 s on 32 vCPUs (AMD EPYC).", "RPBE relaxation of the crystal, in VASP (8 atoms): 47 s on 32 vCPUs (AMD EPYC).", "RPBE relaxations along the path, in VASP (8 atoms): 581 s on 32 vCPUs (AMD EPYC)."]}